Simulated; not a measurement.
{"title": "Ordered monolayers of R–COOH (R = benzyl) on bare TiN(100)", "method": "Plane-wave PAW DFT in VASP 6.6.1, at 0 K with no vibrations. rev-vdW-DF2 relaxed the structures, and r²SCAN+rVV10, optB88-vdW and BEEF-vdW are single points on those. The three vdW-DFs use VASP's recommended PAW datasets at 500 eV, and r²SCAN+rVV10 harder ones at 600 eV. The single points have real-space projectors, a dipole correction and on a metal a finer mesh of k-points than the relaxations. Smearing is Gaussian, of 0.15 eV on a metal and otherwise 0.03, and energies are extrapolated to none. At each density, rigid molecules with extended chains were packed from random starts, the learned potential PET-MAD-S with D3 relaxed and varied the best of those, and DFT relaxed the lowest few. The free molecule is the lowest of up to four conformers, with its chain extended. Further searches started with a ring lying flat on the face, and at each density also with an upright molecule beside it. That one had to stay bound to the face.", "known_errors": "This kind of calculation missed our marks against measured monolayers, each of which was compared at its measured density, or else at the one with the lowest energy per molecule. For 33 layers the change of work function was off by 0.5 to 0.6 eV (69 to 87%, by the functional), mostly too negative, which is about as poor as guessing one value. Only 8 of those were measured from a clean face, and there rev-vdW-DF2 was off by 0.4 eV (56%). The tilts of 22 were off by 23° (109%), mostly too large. The thicknesses of 13 were off by 18%, and the densities of 18 by 19%, both mostly too small. The energies are unchecked. A second, harder search of 55 random layers found a packing over 0.1 eV lower for 3 of them, by up to 0.3 eV (16%). It moved their changes of work function, which depend strongly on the packing, by about 0.14 eV (12%) on average, and by up to 1.6 eV. Finer k-points moved 16 layers' energies by at most 0.02 eV (0.3% on average). The layer is a perfect crystal with at most three molecules in its cell, on a flat face. So small a cell can space the heads unevenly, which overstates a layer's crowding. A real layer has disordered chains, domains and pinholes, and may rebuild the face, as thiolates do on Cu, Ag and Au by binding adatoms. The search started from the stated form of the head, with acidic protons free to move, so another form may be lower. No barrier to forming the layer, or to its falling apart, was calculated. The energies leave out the entropy that a gas loses on binding, and any solvent, so they don't by themselves say which density forms. ", "face": {"name": "bare TiN(100)", "made": "The slab was cut from the bulk crystal, with 4 atomic layers. The lowest 2 are held at the bulk's places. It keeps the lattice constants of r²SCAN+rVV10, and was relaxed again in each layer's own cell."}, "molecule": {"formula": "C₈H₈O₂", "smiles": "OC(=O)Cc1ccccc1", "R": "benzyl"}, "equation": "R–COOH → RCOO* + ½ H₂", "notation": "* marks what is on the face, and a negative energy is downhill from the clean face and the gas. A tilt is from the face's normal, and the thickness runs from the clean face's highest atom to each molecule's highest, both other than H, and is averaged over the cell's molecules. The change of work function is that of the vacuum level over the face, against that under the slab.", "layers": [{"molecules_per_nm²": 4.48, "area_per_molecule_Å²": 22.3, "molecules_in_the_cell": 2, "k_points": "6×6", "energy_of_the_equation_per_molecule_eV": {"rev-vdW-DF2": -2.64, "r²SCAN+rVV10": -2.94, "optB88-vdW": -2.99, "BEEF-vdW": -2.28}, "energy_per_area_in_rev-vdW-DF2_eV_per_nm²": -11.8, "change_of_work_function_eV": {"rev-vdW-DF2": 0.27, "r²SCAN+rVV10": 0.4, "optB88-vdW": 0.32, "BEEF-vdW": 0.42}, "work_function_of_the_clean_slab_eV": {"rev-vdW-DF2": 3.19, "r²SCAN+rVV10": 2.78, "optB88-vdW": 3.18, "BEEF-vdW": 3.14}, "tilt_of_each_tail_degrees": [41, 43], "thickness_Å": 7.5, "each_molecule's_bonds_to_the_face_Å": ["O–Ti 2.06, O–Ti 2.09", "O–Ti 2.06, O–Ti 2.08"], "packings_relaxed_with_the_potential": 80, "DFT's_other_packings_above_it_eV_per_molecule": [0.03, 0.08]}, {"molecules_per_nm²": 3.74, "area_per_molecule_Å²": 26.8, "molecules_in_the_cell": 1, "k_points": "7×10", "energy_of_the_equation_per_molecule_eV": {"rev-vdW-DF2": -2.62, "r²SCAN+rVV10": -2.91, "optB88-vdW": -2.95, "BEEF-vdW": -2.33}, "energy_per_area_in_rev-vdW-DF2_eV_per_nm²": -9.8, "change_of_work_function_eV": {"rev-vdW-DF2": 0.4, "r²SCAN+rVV10": 0.52, "optB88-vdW": 0.43, "BEEF-vdW": 0.52}, "work_function_of_the_clean_slab_eV": {"rev-vdW-DF2": 3.2, "r²SCAN+rVV10": 2.79, "optB88-vdW": 3.2, "BEEF-vdW": 3.15}, "tilt_of_each_tail_degrees": [53], "thickness_Å": 7.0, "each_molecule's_bonds_to_the_face_Å": ["O–Ti 2.06, O–Ti 2.10"], "packings_relaxed_with_the_potential": 69, "DFT's_other_packings_above_it_eV_per_molecule": [0.0, 0.05]}, {"molecules_per_nm²": 3.2, "area_per_molecule_Å²": 31.2, "molecules_in_the_cell": 2, "k_points": "5×6", "energy_of_the_equation_per_molecule_eV": {"rev-vdW-DF2": -2.68, "r²SCAN+rVV10": -2.98, "optB88-vdW": -3.0, "BEEF-vdW": -2.37}, "energy_per_area_in_rev-vdW-DF2_eV_per_nm²": -8.6, "change_of_work_function_eV": {"rev-vdW-DF2": 0.26, "r²SCAN+rVV10": 0.37, "optB88-vdW": 0.3, "BEEF-vdW": 0.38}, "work_function_of_the_clean_slab_eV": {"rev-vdW-DF2": 3.19, "r²SCAN+rVV10": 2.79, "optB88-vdW": 3.19, "BEEF-vdW": 3.15}, "tilt_of_each_tail_degrees": [66, 73], "thickness_Å": 6.3, "each_molecule's_bonds_to_the_face_Å": ["O–Ti 2.04, O–Ti 2.11", "O–Ti 2.07, O–Ti 2.10"], "packings_relaxed_with_the_potential": 80, "DFT's_other_packings_above_it_eV_per_molecule": [0.02, 0.06]}], "between_the_densities": {"molecules_per_nm²_with_the_lowest_energy_per_molecule": {"rev-vdW-DF2": 3.2, "r²SCAN+rVV10": 3.2, "optB88-vdW": 3.2, "BEEF-vdW": 3.2}, "one_density_is_within_0.05_eV_of_the_lowest_in_every_method": true, "energy_of_each_added_molecule_eV": {"from 3.20 to 3.74 per nm²": {"rev-vdW-DF2": -2.3, "r²SCAN+rVV10": -2.5, "optB88-vdW": -2.6, "BEEF-vdW": -2.1}, "from 3.74 to 4.48 per nm²": {"rev-vdW-DF2": -2.8, "r²SCAN+rVV10": -3.1, "optB88-vdW": -3.2, "BEEF-vdW": -2.0}}, "note": "An added molecule's energy is a small difference between two layers, which magnifies their errors several times."}, "structure_of_one_layer": {"molecules_per_nm²": 4.48, "cell_Å": [[5.799, 3.314, 0.0], [-3.314, 5.799, 0.0], [0.0, 0.0, 36.0]], "atoms_Å": ["Ti -0.41 2.07 1.00 held", "N 1.66 2.49 1.00 held", "Ti 1.66 2.49 3.11 held", "N 3.73 2.90 3.11 held", "Ti 3.72 2.87 5.23", "N -0.00 0.00 5.26", "Ti 0.00 -0.01 7.38", "N 2.92 7.02 7.32", "Ti 1.24 4.56 1.00 held", "N 3.31 4.97 1.00 held", "Ti 3.31 4.97 3.11 held", "N -0.41 2.07 3.11 held", "Ti -0.39 2.06 5.23", "N 1.66 2.49 5.26", "Ti 1.64 2.49 7.39", "N -1.24 6.22 7.38", "Ti 2.90 7.04 1.00 held", "N -0.83 4.14 1.00 held", "Ti -0.83 4.14 3.11 held", "N 1.24 4.56 3.11 held", "Ti 1.22 4.56 5.23", "N 3.31 4.97 5.24", "Ti 3.32 4.97 7.21", "N 3.70 2.92 7.30", "Ti -1.24 6.21 1.00 held", "N 0.83 6.63 1.00 held", "Ti 0.83 6.63 3.11 held", "N 2.90 7.04 3.11 held", "Ti 2.91 7.07 5.23", "N -0.83 4.14 5.26", "Ti -0.82 4.14 7.38", "N -0.43 2.05 7.31", "Ti 3.73 2.90 1.00 held", "N 0.00 0.00 1.00 held", "Ti 0.00 0.00 3.11 held", "N -1.24 6.21 3.11 held", "Ti -1.24 6.22 5.25", "N 0.83 6.63 5.26", "Ti 0.84 6.64 7.39", "N 1.26 4.58 7.31", "O 7.22 6.12 9.44", "C 6.30 6.82 10.00", "O 5.25 7.25 9.41", "C 6.50 7.26 11.43", "C 6.73 6.23 12.51", "C 6.67 6.69 13.84", "C 6.84 5.82 14.91", "C 7.08 4.46 14.67", "C 7.16 4.00 13.36", "C 6.98 4.87 12.28", "H 5.65 7.91 11.70", "H 7.38 7.94 11.40", "H 6.47 7.75 14.03", "H 6.77 6.20 15.94", "H 7.21 3.77 15.51", "H 7.36 2.94 13.17", "H 7.04 4.49 11.26", "O 2.20 8.89 9.41", "C 1.49 8.00 9.99", "O 1.02 6.94 9.44", "C 1.11 8.27 11.43", "C 1.77 7.41 12.48", "C 1.32 7.53 13.80", "C 1.94 6.84 14.84", "C 3.02 5.99 14.57", "C 3.47 5.85 13.25", "C 2.86 6.56 12.21", "H 0.02 8.14 11.50", "H 1.34 9.32 11.64", "H 0.47 8.19 14.02", "H 1.58 6.95 15.86", "H 3.52 5.44 15.37", "H 4.31 5.19 13.04", "H 3.24 6.47 11.19"]}, "run_times": ["rev-vdW-DF2 relaxation of a molecule in VASP, with the learned potential PET-MAD-S choosing the steps, 2 runs (18 atoms): 328 to 359 s each on 32 vCPUs (AMD EPYC).", "single points of a molecule in VASP, in rev-vdW-DF2, optB88-vdW, BEEF-vdW (18 atoms): 261 s on 32 vCPUs (Intel Xeon).", "single points of a molecule in VASP, in r²SCAN+rVV10 (18 atoms): 386 s on 32 vCPUs (AMD EPYC).", "rev-vdW-DF2 relaxation of a molecule in VASP, with the learned potential PET-MAD-S choosing the steps (2 atoms): 160 s on 8 vCPUs (AMD EPYC).", "single points of a molecule in VASP, in rev-vdW-DF2, optB88-vdW, BEEF-vdW (2 atoms): 206 s on 8 vCPUs (AMD EPYC).", "single points of a molecule in VASP, in r²SCAN+rVV10 (2 atoms): 183 s on 8 vCPUs (AMD EPYC).", "search over packings with the learned potential PET-MAD-S and D3, 5 runs (74 to 90 atoms): 344 to 846 s each on 32 vCPUs (AMD EPYC, Intel Xeon).", "rev-vdW-DF2 relaxation in VASP, with the learned potential PET-MAD-S choosing the steps, 8 runs (56 to 90 atoms): 1,122 to 3,589 s each on 32 vCPUs (AMD EPYC, Intel Xeon).", "rev-vdW-DF2 relaxation in VASP, with the learned potential PET-MAD-S choosing the steps, 8 runs (24 to 41 atoms): 1,319 to 2,972 s each on 16 vCPUs (AMD EPYC, Intel Xeon).", "single points in VASP, in rev-vdW-DF2, optB88-vdW, BEEF-vdW, 4 runs (56 to 90 atoms): 2,841 to 6,050 s each on 32 vCPUs (AMD EPYC, Intel Xeon).", "single points in VASP, in rev-vdW-DF2, optB88-vdW, BEEF-vdW, 4 runs (24 to 41 atoms): 2,056 to 4,457 s each on 16 vCPUs (AMD EPYC).", "single points in VASP, in r²SCAN+rVV10, 6 runs (24 to 90 atoms): 2,688 to 11,643 s each on 32 vCPUs (AMD EPYC).", "single points in VASP, in rev-vdW-DF2, with spin, 2 runs (74 to 90 atoms): 1,363 to 1,766 s each on 32 vCPUs (AMD EPYC).", "search over packings with the learned potential PET-MAD-S and D3, 2 runs (41 atoms): 242 to 337 s each on 16 vCPUs (AMD EPYC, Intel Xeon).", "single points in VASP, in rev-vdW-DF2, with spin (41 atoms): 803 s on 16 vCPUs (Intel Xeon)."]}